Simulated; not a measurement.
{"formula": "V4Mo", "space_group": "R-3m", "property": "orbital make-up of the electronic states", "method": {"name": "r²SCAN, with Löwdin's projections of the states", "program": "our DFT code", "known_error": "In our tests on 61 crystals, our DFT code and VASP agreed within 0.05 eV on a centre and 1 point on a share nine times in ten, but another choice of orbitals often changes a share by 10 to 60% of itself, and typically moves a centre by 0.1 eV, or by 0.3 for an early metal's d and 0.7 for a metal's p."}, "notes": ["Our DFT code projects the states on free atoms' orbitals, made orthogonal by Löwdin's method, and our own script averages over energy, so counts and shares are approximate.", "A shell's centre is the mean energy of the middle 80% of its filled states, over all its element's atoms, and its marks are the means around their 10% and 90% points. Its count includes its share of the bonds, so a formally empty shell has one too.", "Energies are from the Fermi level, and states are counted down to −17 eV. A shell may have gaps between its marks, so its centre is a mean and needn't be a level. Weight in a distant band can pull a mark far out, and the centre too.", "Densities of states are of both spins, and are converged to about 5%, except beside narrow peaks and in dips. Those at the Fermi level are averaged over about 0.1 eV, so beside a steep edge they take in its tail.", "The rest of the states lies in shells that aren't named, such as most elements' outer s, or in no orbital, as between the atoms. Most metals' empty p shells aren't projected on, so their neighbours' counts and shares take in part of that weight."], "caution": "The crystal's structure or ground state is in some doubt; see the notes after the results.", "values": {"filled_shells": {"V 3d": {"electrons_per_atom": 3.9, "centre_eV": -1.45, "lower_mark_eV": -3.2, "upper_mark_eV": -0.3}, "Mo 4d": {"electrons_per_atom": 5.5, "centre_eV": -2.19, "lower_mark_eV": -3.6, "upper_mark_eV": -0.7}}, "states_at_the_fermi_level_per_eV_per_atom": 1.25, "mean_states_per_eV_per_atom_in_ranges_from_the_fermi_level": {"−1.5 to 0 eV": 1.53, "−0.3 to 0 eV": 1.35, "0 to 0.3 eV": 1.19, "0 to 1.5 eV": 0.71}, "shares_at_the_fermi_level_percent": {"V 3d": 78, "Mo 4d": 8, "the rest": 14}, "states_at_the_fermi_level_per_eV_per_atom_of_its_element": {"V 3d": 1.23, "Mo 4d": 0.5}}, "structure": {"cell": {"a": 4.247, "c": 13.147}, "sites": [["V", "6c", 0, 0, 0.1954], ["V", "6c", 0, 0, 0.4004], ["Mo", "3a", 0, 0, 0]], "relaxed_in": "r²SCAN", "starting_structure": "a guess, made by putting other elements into another crystal's structure, and relaxing or resizing it with learned potentials"}, "ground_state": {"method": "r²SCAN", "program": "our DFT code", "energy_above_hull_meV_per_atom": 6, "magnetic_order": "antiferromagnetic", "kind_of_order_is_decided_in_this_method": false}, "notes_on_the_results": {"notes": ["Within 1.5 eV of the Fermi level the density of states, per eV and atom and averaged over about 0.1 eV, is highest (1.90) at −0.50 eV. It stays above half of that from −1.98 to +0.28 eV, which reaches beyond those 1.5 eV. Within 1.5 eV of the Fermi level it is lowest (0.50) at +0.50 eV.", "The remaining notes are on the crystal's structure and ground state.", "The magnetic order is undecided, since the lowest states are too close to rank with confidence. DFT often gives a metal weak moments that the real one lacks, so this one's may not be real."]}, "run_times": {"this_property": ["Our DFT code, r²SCAN single point with density of states (10 atoms, 10×10×10 k-mesh, 18×18×18 k-mesh for the density of states, spin-polarised): 58 s on 16 vCPUs (AMD EPYC)."]}}